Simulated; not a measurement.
{"formula": "Ti2W2Rh", "space_group": "I4/mmm", "property": "plasma frequency and Fermi velocity", "method": {"name": "r²SCAN", "program": "The DFT code and BoltzTraP2 26.3.1", "known_error": "In our tests on 28 metals, its plasma frequencies missed the measured ones by 13% in the median and were mostly too high, most of all in the magnets Fe and FeSn, at 1.7 and 2.6 times the measured."}, "notes": ["BoltzTraP2 interpolated the bands from 641 irreducible k-points. The sums over the Fermi surface are at 300 K, without spin–orbit coupling. The plasma frequency is Drude's, unscreened. All electrons are taken to have one mean free path λ, which isn't calculated. Correlations that make electrons heavier are left out."], "structure": {"cell": {"a": 3.125, "c": 15.757}, "sites": [["Ti", "4e", 0, 0, 0.4014], ["W", "4e", 0, 0, 0.2017], ["Rh", "2a", 0, 0, 0]], "relaxed_in": "r²SCAN", "starting_structure": "a guess, made by putting other elements into another crystal's structure, and relaxing or resizing it with learned potentials"}, "values": {"plasma_frequency_eV": 3.88, "rms_fermi_velocity_1e5_m_per_s": 4.91, "resistivity_times_mean_free_path_1e-16_ohm_m2": 17.9, "lowest_plasma_frequency_eV": 2.34, "highest_plasma_frequency_eV": 4.45, "resistivity_times_mean_free_path_along_best_axis_1e-16_ohm_m2": 13.3, "resistivity_times_mean_free_path_along_worst_axis_1e-16_ohm_m2": 57.4}, "ground_state": {"method": "r²SCAN", "program": "dft", "energy_above_hull_meV_per_atom": 0, "magnetic_order": "none"}, "notes_on_the_results": {"notes": ["The plasma frequency is 4.45 eV in the ab plane and 2.34 along c, with a root mean square of 3.88. On their own k-mesh, these sums have 0.37 states per eV and atom at the Fermi level.", "The resistivity times λ is 13.3 × 10⁻¹⁶ Ω m² in the ab plane and 57.4 along c, with a harmonic mean of 17.9."]}, "run_times": {"this_property": ["r²SCAN single point with band energies, 4 runs (5 atoms, 675 k-points): from 9 s (bands at 108 k-points) to 16 s (bands at 320 k-points) on 4 vCPUs (AMD EPYC), summing to 54 s.", "r²SCAN single point with band energies (5 atoms, 675 k-points, bands at 641 k-points): 11 s on 16 vCPUs (AMD EPYC).", "BoltzTraP2, band interpolation and Boltzmann transport, 3 runs (5 atoms, 6 bands): from 5 s (108 irreducible k-points) to 8 s (641 irreducible k-points) on 4 vCPUs (AMD EPYC), summing to 18 s.", "Together these used 7.7 vCPU-minutes."]}}